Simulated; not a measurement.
{"series": "Adsorption of Ta(NMe2)5 on β-Si₃N₄(0001)", "what_changes": "how the surface is ended", "about": "These values are gathered from the members' own records, and the series may have further members that aren't given here. A pair of members is compared in the methods that have both. The methods disagree on it if two put it in opposite orders, each by more than any stated margin, and it's otherwise too close to tell if one is within that margin. Signs are counted likewise. A percentage is null where the mean size is within the margin. Agreement between methods doesn't show that they're right.", "quantities": [{"quantity": "adsorption energy, in eV", "methods_and_checks": ["Plane-wave PAW DFT, with one adsorbate in a periodic slab's cell. A learned potential proposed the poses, r²SCAN+rVV10 relaxed the best, and the other functionals took its lowest structure, which they relaxed again on metals and left as it was elsewhere, so another form may be lower in them. Each value is for the lowest structure found in which the adsorbate stays whole, counted from the clean slab and the free adsorbate, and is negative for binding. A member that reacted in every start, or in effect in its lowest structure, is missing. Reactions weren't searched for and no barrier was calculated, so a member with no remark on a lower product may be only metastable too. Members can also differ in their cell, as each one's coverage shows, and unlike surfaces in their slab's thickness and in how fully they're ended."], "members": [{"member": "bare β-Si₃N₄(0001)", "note": "0.7 per nm²; Ta bonded to the surface's N at 2.19 Å; counted from a metastable form of the clean slab; the search also met a lower product of a reaction, at -5.74 eV in r²SCAN+rVV10; its class is unchecked against measurements", "r²SCAN+rVV10": -4.1, "rev-vdW-DF2": -3.53, "RPBE-D3": -3.23, "HSE06-D3": -4.43, "ωB97M-V": -4.33}, {"member": "β-Si₃N₄(0001) with 6.0 F and 6.0 NH per nm²", "note": "0.7 per nm²; no bond to the surface; its class is unchecked against measurements", "r²SCAN+rVV10": -0.74, "rev-vdW-DF2": -0.58, "RPBE-D3": -0.66, "HSE06-D3": -0.79, "ωB97M-V": -0.82}, {"member": "β-Si₃N₄(0001) with 6.0 NH₂ and 6.0 NH per nm²", "note": "0.7 per nm²; no bond to the surface; its class is unchecked against measurements", "r²SCAN+rVV10": -0.73, "rev-vdW-DF2": -0.59, "RPBE-D3": -0.75, "HSE06-D3": -0.8, "ωB97M-V": -0.8}, {"member": "β-Si₃N₄(0001) with 6.0 OH and 6.0 NH per nm²", "note": "0.7 per nm²; hydrogen-bonded; counted from a metastable form of the clean slab; the search also met a lower product of a reaction, at -1.33 eV in r²SCAN+rVV10; its class is unchecked against measurements", "r²SCAN+rVV10": -0.89, "rev-vdW-DF2": -0.77, "RPBE-D3": -0.83, "HSE06-D3": -0.96, "ωB97M-V": -0.92}], "agreement": {"margin": 0.05, "all methods": {"on_each_member's_sign": {"agree": 4, "disagree": 0}, "on_each_pair's_order": {"agree": 5, "disagree": 0, "too_close_to_tell": 1}}, "rev-vdW-DF2 against r²SCAN+rVV10": {"on_each_member's_sign": {"agree": 4, "disagree": 0}, "on_each_pair's_order": {"agree": 5, "disagree": 0, "too_close_to_tell": 1}, "mean_difference": 0.247, "mean_absolute_difference_as_percent_of_the_mean_size": 15.3, "mean_absolute_difference_in_changes_between_members_as_percent_of_their_mean_size": 13.4}, "RPBE-D3 against r²SCAN+rVV10": {"on_each_member's_sign": {"agree": 4, "disagree": 0}, "on_each_pair's_order": {"agree": 5, "disagree": 0, "too_close_to_tell": 1}, "mean_difference": 0.247, "mean_absolute_difference_as_percent_of_the_mean_size": 15.9, "mean_absolute_difference_in_changes_between_members_as_percent_of_their_mean_size": 26.2}, "HSE06-D3 against r²SCAN+rVV10": {"on_each_member's_sign": {"agree": 4, "disagree": 0}, "on_each_pair's_order": {"agree": 5, "disagree": 0, "too_close_to_tell": 1}, "mean_difference": -0.13, "mean_absolute_difference_as_percent_of_the_mean_size": 8.0, "mean_absolute_difference_in_changes_between_members_as_percent_of_their_mean_size": 8.2}, "ωB97M-V against r²SCAN+rVV10": {"on_each_member's_sign": {"agree": 4, "disagree": 0}, "on_each_pair's_order": {"agree": 5, "disagree": 0, "too_close_to_tell": 1}, "mean_difference": -0.103, "mean_absolute_difference_as_percent_of_the_mean_size": 6.3, "mean_absolute_difference_in_changes_between_members_as_percent_of_their_mean_size": 5.9}}}]}